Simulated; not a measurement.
{"series": "Adsorption of the compounds SiX4 on bare rutile TiO₂(110), beyond DFT", "what_changes": "the ligands", "about": "These values are gathered from the members' own records, and the series may have further members that aren't given here. A pair of members is compared in the methods that have both. The methods disagree on it if two put it in opposite orders, each by more than any stated margin, and it's otherwise too close to tell if one is within that margin. Signs are counted likewise. A percentage is null where the mean size is within the margin. Agreement between methods doesn't show that they're right.", "quantities": [{"quantity": "adsorption energy, in eV", "methods_and_checks": ["Plane-wave PAW DFT, with one adsorbate in a periodic slab's cell. A learned potential proposed the poses, r²SCAN+rVV10 relaxed the best, and the other functionals took its lowest structure, which they relaxed again on metals and left as it was elsewhere, so another form may be lower in them. Each value is for the lowest structure found in which the adsorbate stays whole, counted from the clean slab and the free adsorbate, and is negative for binding. A member that reacted in every start, or in effect in its lowest structure, is missing. Reactions weren't searched for and no barrier was calculated, so a member with no remark on a lower product may be only metastable too. Members can also differ in their cell, as each one's coverage shows, and unlike surfaces in their slab's thickness and in how fully they're ended. The methods beyond DFT are single points on r²SCAN+rVV10's structures. The RPA takes the whole slab and PBEsol's orbitals, and rSE adds renormalised single excitations. A CCSD(T)-corrected value is RPA+rSE's on the slab, or failing that r²SCAN+rVV10's, plus CCSD(T)'s difference from it on a capped cluster."], "members": [{"member": "SiH4", "note": "0.9 per nm²; H partly bonded to the surface's Ti at 2.39 Å; the search also met a lower product of a reaction, at -1.47 eV in r²SCAN+rVV10; that product may have a partly filled band, so its energy may depend more than usual on the coverage; in r²SCAN+rVV10 its class is unchecked against measurements; its own record has a doubt; in RPA+rSE its class is unchecked against measurements", "RPA+rSE": -0.55, "RPA": -0.36, "r²SCAN+rVV10": -0.48, "rev-vdW-DF2": -0.4, "RPBE-D3": -0.44, "HSE06-D3": -0.57, "ωB97M-V": -0.51}, {"member": "SiCl4", "note": "0.9 per nm²; Cl bonded to the surface's Ti at 2.95 Å; the search also met a lower product of a reaction, at -2.05 eV in r²SCAN+rVV10; in r²SCAN+rVV10 its class is unchecked against measurements; in RPA+rSE its class is unchecked against measurements", "RPA+rSE": -0.79, "RPA": -0.58, "r²SCAN+rVV10": -0.73, "rev-vdW-DF2": -0.58, "RPBE-D3": -0.57, "HSE06-D3": -0.93, "ωB97M-V": -0.79}], "agreement": {"margin": 0.05, "all methods": {"on_each_member's_sign": {"agree": 2, "disagree": 0}, "on_each_pair's_order": {"agree": 1, "disagree": 0}}, "RPA against RPA+rSE": {"on_each_member's_sign": {"agree": 2, "disagree": 0}, "on_each_pair's_order": {"agree": 1, "disagree": 0}, "mean_difference": 0.2, "mean_absolute_difference_as_percent_of_the_mean_size": 29.9, "mean_absolute_difference_in_changes_between_members_as_percent_of_their_mean_size": 8.3}, "r²SCAN+rVV10 against RPA+rSE": {"on_each_member's_sign": {"agree": 2, "disagree": 0}, "on_each_pair's_order": {"agree": 1, "disagree": 0}, "mean_difference": 0.065, "mean_absolute_difference_as_percent_of_the_mean_size": 9.7, "mean_absolute_difference_in_changes_between_members_as_percent_of_their_mean_size": 4.2}, "rev-vdW-DF2 against RPA+rSE": {"on_each_member's_sign": {"agree": 2, "disagree": 0}, "on_each_pair's_order": {"agree": 1, "disagree": 0}, "mean_difference": 0.18, "mean_absolute_difference_as_percent_of_the_mean_size": 26.9, "mean_absolute_difference_in_changes_between_members_as_percent_of_their_mean_size": 25.0}, "RPBE-D3 against RPA+rSE": {"on_each_member's_sign": {"agree": 2, "disagree": 0}, "on_each_pair's_order": {"agree": 1, "disagree": 0}, "mean_difference": 0.165, "mean_absolute_difference_as_percent_of_the_mean_size": 24.6, "mean_absolute_difference_in_changes_between_members_as_percent_of_their_mean_size": 45.8}, "HSE06-D3 against RPA+rSE": {"on_each_member's_sign": {"agree": 2, "disagree": 0}, "on_each_pair's_order": {"agree": 1, "disagree": 0}, "mean_difference": -0.08, "mean_absolute_difference_as_percent_of_the_mean_size": 11.9, "mean_absolute_difference_in_changes_between_members_as_percent_of_their_mean_size": 50.0}, "ωB97M-V against RPA+rSE": {"on_each_member's_sign": {"agree": 2, "disagree": 0}, "on_each_pair's_order": {"agree": 1, "disagree": 0}, "mean_difference": 0.02, "mean_absolute_difference_as_percent_of_the_mean_size": 3.0, "mean_absolute_difference_in_changes_between_members_as_percent_of_their_mean_size": 16.7}}}]}